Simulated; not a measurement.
{"material": "Pm-3m VTc(100) on Fm-3m PbSe(100)", "family": "metals on semiconductors and insulators", "design": {"substrate": "PbSe", "film": "VTc", "fit": 1}, "method": "One abrupt interface between two stoichiometric slabs in vacuum, at 0 K, with the film strained to the substrate. Indices are on the axes of each space group's standard setting. Each crystal was relaxed beforehand in r²SCAN+rVV10 in VASP. The learned potential PET-MAD ranked its faces and endings, and with D3 chose the arrangement, and but for magnetic metals and some other magnets set the film's thinning and inner displacements and each slab's far face, which DFT holds as they are. r²SCAN+rVV10 in our DFT code (PAW, 480 eV, dipole correction) relaxed up to 6 Å on each side of the interface, and the same atoms of each slab alone, for up to three pairs of endings. The values are those of the pair with the highest work of separation less the cost of its two cuts, which is the potential's less what the bare slabs gain in DFT. Band edges are those of the unstrained bulk crystals in HSE06, plus any spin–orbit shift, lined up by the atoms' potentials in each slab's middle, and followed to the interface along any field there. The spin–orbit shifts of PbSe are HSE06's own, on that build. They're how far the whole zone's edges move, against the mean potential, when the coupling is turned on.", "check_against_measurements": {"summary": "The barriers were compared with published measurements on 249 pairs, whatever face was measured and with a pair's two barriers related by its measured gap, and were 0.45 eV off for electrons and 0.53 for holes (root mean square), with the largest misses on wide gaps. Their differences between two substrates under one metal beat predicting none, though for electrons only narrowly without the gaps of over 5 eV, but those between two metals on one substrate didn't: they were 0.44 eV off against 0.38, though 70% of those measured at 0.2 eV or more had the right sign. The works were compared with those of 62 pairs, mostly from liquid drops on ceramics or glass and then raised by 28% (the median by which the solid metals' calculated surface energies exceed their liquids' measured surface tensions), and were 0.76 J/m² too high on average, most of all on nitrides, SiC and diamond, and their differences were worse than predicting none (1.04 against 0.54 J/m²). The dipole is unchecked. Where two metals' barriers were calculated to differ by 0.65 eV or more, the measured difference was typically a third of that, so a ranking of metals is the calculation's, and may not hold in real contacts. The 25 electron barriers that were calculated at 0.6 eV or less, with 1.5 eV or more for holes, were 0.5 eV too low on average. About a fifth of the library was added after this comparison: most of its magnets, ordered alloys and semimetals, every crystal of over 24 atoms, and those with Pr, Nd or a noble gas. Eleven electron barriers with those metals, seven of them Cr's, were then 0.77 eV off, or 0.43 without Cr on BN, which was 2.2 eV too low. Three more were stopped unfinished.", "properties": {"electron barrier": {"bar": "missed, with an error in a change of substrate of 0.63 eV, against a bar of 0.40 and 1.31 for predicting no change", "least_change_taken_as_resolved": "0.65 eV"}, "hole barrier": {"bar": "missed, with an error in a change of substrate of 0.80 eV, against a bar of 0.40 and 1.71 for predicting no change", "least_change_taken_as_resolved": "0.8 eV"}}, "failed": {"a barrier's change between two metals on one substrate": "an error of 0.44 eV, against a bar of 0.40 and 0.38 for predicting no change", "work of separation": "an error in a change of 1.04 J/m², against a bar of 0.45 and 0.54 for predicting no change"}}, "known_limit": "Against measurements of liquid metals on crystals with a gap, this method's works of separation did worse than predicting no change. They are those of ideal, clean faces, and can be many times the measured ones, above all on diamond, SiC and nitrides. Our DFT code often warns that a k-mesh, which is shifted off Γ, lacks the crystal's symmetry. For 107 bulk crystals with that warning, the HSE06 gaps were within 0.1 eV of VASP's. Its effect on the slabs is untested.", "warnings": ["Nothing tests how far the two crystals would react in time, or whether this interface could be grown. Other faces, endings or oxygen contents can give very different values."], "caution": "Some of these results are doubtful; see the notes after them.", "substrate": {"formula": "PbSe", "space_group": "Fm-3m", "lattice_lengths_A": [6.145, 6.145, 6.145], "face": "(100)", "cells_in_the_ending": 1, "outer_planes_before_relaxing": "PbSe, PbSe at 3.1 Å", "on_the_relaxed_bare_face": "each element's outermost atom lies at a depth of 0.0 Å for Se and 0.0 Å for Pb", "hse06_gap_eV": 0.15, "r2scan_rvv10_gap_without_spin_orbit_coupling_eV": 0.57, "spin_orbit_coupling_included": true, "bare_ionisation_energy_eV": 4.46, "bare_electron_affinity_eV": 4.3}, "film": {"formula": "VTc", "space_group": "Pm-3m", "lattice_lengths_A": [3.003, 3.003, 3.003], "face": "(100)", "cells_in_the_ending": 1, "outer_planes_before_relaxing": "Tc, V at 1.5 Å", "on_the_relaxed_bare_face": "each element's outermost atom lies at a depth of 0.0 Å for Tc and 1.2 Å for V", "note": "The lattice lengths are the unstrained crystal's, and the bare levels the strained film's.", "bare_work_function_eV": 3.95}, "fit": "2 cells of VTc(100) on 1 of PbSe(100), with [01-1] along [011], in 18.9 Å² and 32 atoms; the film is strained by +2.3% and +2.3% in the plane and −0.8% along its normal", "values": {"electron_barrier_eV": null, "hole_barrier_eV": null, "work_of_separation_J_per_m2": 2.7, "shortest_distance_across_A": 2.64, "interface_dipole_eV": null}, "standard_errors": {"electron_barrier_eV": null, "hole_barrier_eV": null, "interface_dipole_eV": null, "shortest_distance_across_A": 0.01}, "definitions": {"electron_barrier_eV": "The substrate's conduction edge less the Fermi level.", "hole_barrier_eV": "The Fermi level less the substrate's valence edge.", "work_of_separation_J_per_m2": "The energy to part the interface into two relaxed slabs, with the film still strained.", "shortest_distance_across_A": "The shortest distance between an atom of the substrate and one of the film.", "interface_dipole_eV": "How far joining raises the film's levels against the substrate's, from where a common vacuum level puts them.", "standard_errors": "Rough allowances for tied endings, a field in a slab, charge in r²SCAN's bands or a semimetal's gap on the k-mesh. They aren't statistical, and leave out the method's own error."}, "search": ["the learned potential PET-MAD, with D3's dispersion, relaxed 32 placings of 2 pairs of endings, and has a work of separation of 2.83 J/m² for this one", "PbSe ends, before relaxing and in one cell of its face, in PbSe, PbSe at 3.1 Å", "VTc ends, before relaxing and in one cell of its face, in Tc, V at 1.5 Å"], "other_endings": null, "bonding": "shortest distance across 2.64 Å (Tc–Se, the film's atom first); contacts within 1.17 times their covalent radii and 0.7 Å of both atoms' shortest: Tc–Se 21.2 per nm² at 2.64 Å, V–Se 5.3 per nm² at 2.89 Å, Tc–Pb 21.2 per nm² at 3.03–3.04 Å, V–Pb 5.3 per nm² at 3.48 Å", "structure": {"cell_A": [[4.345, 0.0, 0.0], [0.0, 4.345, 0.0], [0.0, 0.0, 48.0]], "symbols": "Pb Se Pb Se Pb Se Pb Se Pb Se Pb Se Pb Se Pb Se V Tc V Tc V Tc V Tc V Tc V Tc V Tc V Tc", "substrate_atoms": 16, "positions_from_the_learned_potential_A": [[2.17, 2.17, 7.31], [4.34, 4.34, 7.29], [4.34, 4.34, 10.18], [2.17, 2.17, 10.19], [2.17, 2.17, 13.39], [0.0, 0.0, 13.39], [0.0, 0.0, 16.47], [2.17, 2.17, 16.47], [2.17, 2.17, 19.54], [0.0, 0.0, 19.54], [0.0, 0.0, 22.61], [2.17, 2.17, 22.61], [2.18, 2.18, 25.57], [4.34, 0.0, 25.57], [2.15, 4.33, 28.47], [4.32, 2.16, 29.23], [2.15, 4.34, 40.71], [2.14, 2.16, 39.49], [2.14, 4.34, 37.9], [2.14, 2.16, 36.48], [2.14, 4.33, 34.96], [2.14, 2.16, 33.53], [2.14, 4.33, 31.97], [2.15, 2.16, 30.61], [4.32, 2.16, 40.71], [4.32, 4.34, 39.49], [4.32, 2.16, 37.9], [4.32, 4.34, 36.48], [4.32, 2.16, 34.97], [4.32, 4.33, 33.53], [4.32, 2.16, 32.04], [4.32, 4.34, 30.61]], "relaxed_positions_A": [[2.17, 2.17, 7.31], [4.34, 4.34, 7.29], [4.34, 4.34, 10.18], [2.17, 2.17, 10.19], [2.17, 2.17, 13.39], [0.0, 0.0, 13.39], [0.0, 0.0, 16.47], [2.17, 2.17, 16.47], [2.17, 2.17, 19.54], [0.0, 0.0, 19.54], [0.0, 0.0, 22.61], [2.17, 2.17, 22.61], [2.18, 2.18, 25.54], [4.34, 0.0, 25.52], [2.15, 4.34, 28.54], [4.32, 2.17, 29.15], [2.15, 4.34, 40.74], [2.14, 2.17, 39.52], [2.15, 4.34, 37.93], [2.14, 2.17, 36.51], [2.15, 4.34, 34.98], [2.15, 2.17, 33.56], [2.15, 4.34, 32.02], [2.15, 2.16, 30.66], [4.32, 2.17, 40.74], [4.32, 4.34, 39.52], [4.32, 2.17, 37.93], [4.32, 4.34, 36.51], [4.32, 2.17, 34.99], [4.32, 4.34, 33.56], [4.32, 2.17, 32.04], [4.32, 4.34, 30.66]], "largest_force_eV_per_A": 0.02}, "notes_on_the_results": {"warnings": ["Spin–orbit coupling may close or invert PbSe's gap, so its edges may be out by a few tenths of an eV.", "The joined cell has rearranged, moving an atom of Se in PbSe by 2.2 Å, and another search could end elsewhere.", "The comparison with measurements had no search of the whole zone, and took every spin–orbit shift from r²SCAN, so it doesn't test how the edges of PbSe are found here.", "Another pair of endings ties with the first, in this ranking or in the potential's alone, so its values could have come first."], "why_null": "Values of electron_barrier_eV, hole_barrier_eV, interface_dipole_eV and other_endings that aren't known to be sound are left out."}, "run_times": ["structure search with the learned potential PET-MAD and D3 (32 atoms): 123 s on 16 vCPUs (AMD EPYC).", "r²SCAN+rVV10 potentials and edges of a bulk crystal in our DFT code (2 atoms): 4 s on 16 vCPUs (AMD EPYC).", "HSE06 band edges of a bulk crystal in our DFT code (2 atoms): 6 s on 16 vCPUs (AMD EPYC).", "r²SCAN+rVV10 relaxation of a slab in our DFT code, 5 runs (16 to 32 atoms): 42 to 156 s each on 16 vCPUs (Intel Xeon).", "r²SCAN+rVV10 single point of a slab in our DFT code, 5 runs (16 to 32 atoms): 17 to 125 s each on 16 vCPUs (AMD EPYC, Intel Xeon).", "HSE06 band edges of PbSe, at listed points and over the zone, in our DFT code (2 atoms): 9 s on 16 vCPUs (Intel Xeon).", "HSE06 band edges of PbSe over the zone, without and with spin–orbit coupling, each started from r²SCAN, in our DFT code (2 atoms): 41 s on 16 vCPUs (Intel Xeon)."]}